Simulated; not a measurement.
{"series": "Adsorption of the compounds MCl4 on a free monolayer of WSe₂, beyond DFT", "what_changes": "the central atom M", "about": "These values are gathered from the members' own records, and the series may have further members that aren't given here. A pair of members is compared in the methods that have both. The methods disagree on it if two put it in opposite orders, each by more than any stated margin, and it's otherwise too close to tell if one is within that margin. Signs are counted likewise. A percentage is null where the mean size is within the margin. Agreement between methods doesn't show that they're right.", "quantities": [{"quantity": "adsorption energy, in eV", "methods_and_checks": ["Plane-wave PAW DFT, with one adsorbate in a periodic slab's cell. A learned potential proposed the poses, r²SCAN+rVV10 relaxed the best, and the other functionals took its lowest structure, which they relaxed again on metals and left as it was elsewhere, so another form may be lower in them. Each value is for the lowest structure found in which the adsorbate stays whole, counted from the clean slab and the free adsorbate, and is negative for binding. A member that reacted in every start, or in effect in its lowest structure, is missing. Reactions weren't searched for and no barrier was calculated, so a member with no remark on a lower product may be only metastable too. Members can also differ in their cell, as each one's coverage shows, and unlike surfaces in their slab's thickness and in how fully they're ended. The methods beyond DFT are single points on r²SCAN+rVV10's structures. The RPA takes the whole slab and PBEsol's orbitals, and rSE adds renormalised single excitations. A CCSD(T)-corrected value is RPA+rSE's on the slab, or failing that r²SCAN+rVV10's, plus CCSD(T)'s difference from it on a capped cluster."], "members": [{"member": "SiCl4", "note": "0.7 per nm²; no bond to the surface; in r²SCAN+rVV10 its class is unchecked against measurements; in RPA+rSE its class is unchecked against measurements", "RPA+rSE": -0.37, "RPA": -0.33, "r²SCAN+rVV10": -0.38, "rev-vdW-DF2": -0.35, "RPBE-D3": -0.46, "HSE06-D3": -0.67, "ωB97M-V": -0.48}, {"member": "TiCl4", "note": "0.7 per nm²; no bond to the surface; in r²SCAN+rVV10 its class is unchecked against measurements; in RPA+rSE its class is unchecked against measurements", "RPA+rSE": -0.47, "RPA": -0.39, "r²SCAN+rVV10": -0.42, "rev-vdW-DF2": -0.39, "RPBE-D3": -0.52, "HSE06-D3": -0.77, "ωB97M-V": -0.51}, {"member": "HfCl4", "note": "0.7 per nm²; no bond to the surface; in r²SCAN+rVV10 its class is unchecked against measurements; in RPA+rSE its class is unchecked against measurements", "RPA+rSE": -0.46, "RPA": -0.41, "r²SCAN+rVV10": -0.45, "rev-vdW-DF2": -0.41, "RPBE-D3": -0.54, "HSE06-D3": -0.83, "ωB97M-V": -0.56}], "agreement": {"margin": 0.05, "all methods": {"on_each_member's_sign": {"agree": 3, "disagree": 0}, "on_each_pair's_order": {"agree": 1, "disagree": 0, "too_close_to_tell": 2}}, "RPA against RPA+rSE": {"on_each_member's_sign": {"agree": 3, "disagree": 0}, "on_each_pair's_order": {"agree": 2, "disagree": 0, "too_close_to_tell": 1}, "mean_difference": 0.0567, "mean_absolute_difference_as_percent_of_the_mean_size": 13.1, "mean_absolute_difference_in_changes_between_members_as_percent_of_their_mean_size": 40.0}, "r²SCAN+rVV10 against RPA+rSE": {"on_each_member's_sign": {"agree": 3, "disagree": 0}, "on_each_pair's_order": {"agree": 1, "disagree": 0, "too_close_to_tell": 2}, "mean_difference": 0.0167, "mean_absolute_difference_as_percent_of_the_mean_size": 5.4, "mean_absolute_difference_in_changes_between_members_as_percent_of_their_mean_size": 60.0}, "rev-vdW-DF2 against RPA+rSE": {"on_each_member's_sign": {"agree": 3, "disagree": 0}, "on_each_pair's_order": {"agree": 1, "disagree": 0, "too_close_to_tell": 2}, "mean_difference": 0.05, "mean_absolute_difference_as_percent_of_the_mean_size": 11.5, "mean_absolute_difference_in_changes_between_members_as_percent_of_their_mean_size": 60.0}, "RPBE-D3 against RPA+rSE": {"on_each_member's_sign": {"agree": 3, "disagree": 0}, "on_each_pair's_order": {"agree": 2, "disagree": 0, "too_close_to_tell": 1}, "mean_difference": -0.0733, "mean_absolute_difference_as_percent_of_the_mean_size": 16.9, "mean_absolute_difference_in_changes_between_members_as_percent_of_their_mean_size": 40.0}, "HSE06-D3 against RPA+rSE": {"on_each_member's_sign": {"agree": 3, "disagree": 0}, "on_each_pair's_order": {"agree": 2, "disagree": 0, "too_close_to_tell": 1}, "mean_difference": -0.323, "mean_absolute_difference_as_percent_of_the_mean_size": 74.6, "mean_absolute_difference_in_changes_between_members_as_percent_of_their_mean_size": 70.0}, "ωB97M-V against RPA+rSE": {"on_each_member's_sign": {"agree": 3, "disagree": 0}, "on_each_pair's_order": {"agree": 1, "disagree": 0, "too_close_to_tell": 2}, "mean_difference": -0.0833, "mean_absolute_difference_as_percent_of_the_mean_size": 19.2, "mean_absolute_difference_in_changes_between_members_as_percent_of_their_mean_size": 70.0}}}]}